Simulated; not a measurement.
{"material": "Fd-3m Ca₂Ta₂O₇(110) on F-43m InAs(110)", "family": "junctions of semiconductors and insulators", "design": {"substrate": "InAs", "film": "Ca2Ta2O7", "fit": 1}, "method": "One abrupt interface between two stoichiometric slabs in vacuum, at 0 K, with the film strained to the substrate. Indices are on the axes of each space group's standard setting. Each crystal was relaxed beforehand in r²SCAN+rVV10 in VASP. The learned potential PET-MAD ranked its faces and endings, and with D3 chose the arrangement, and but for magnetic metals and some other magnets set the film's thinning and inner displacements and each slab's far face, which DFT holds as they are. r²SCAN+rVV10 in our DFT code (PAW, 480 eV, dipole correction) relaxed up to 6 Å on each side of the interface, and the same atoms of each slab alone, for up to three pairs of endings. The values are those of the pair with the highest work of separation less the cost of its two cuts, which is the potential's less what the bare slabs gain in DFT. Band edges are those of the unstrained bulk crystals in HSE06, plus any spin–orbit shift from r²SCAN in VASP, lined up by the atoms' potentials in each slab's middle, and followed to the interface along any field there.", "check_against_measurements": {"summary": "The valence offsets were compared with published measurements on 103 pairs, whatever face was measured, and the conduction offsets on 40, many of them derived from measured gaps. They were 0.91 and 0.93 eV off (root mean square). Half of the valence offsets were within 0.38 eV, but 19 missed by over 1 eV, and the worst by 3.9 eV. Sorted afterwards, those with a face that is said to be made neutral by a partly filled plane, or with a warning of a field, did no better than predicting no change, and those with a gap of over 6 eV were about 1.2 eV off. The work and the dipole are unchecked. About a fifth of the library was added after this comparison: most of its magnets, ordered alloys and semimetals, every crystal of over 24 atoms, and those with Pr, Nd or a noble gas.", "properties": {"valence offset": {"bar": "missed, with a mean error in a change of 0.92 eV, against a bar of 0.35 and 1.76 for predicting no change", "least_change_taken_as_resolved": "0.95 eV"}, "conduction offset": {"bar": "missed, with a mean error in a change of 0.70 eV, against a bar of 0.35 and 1.42 for predicting no change", "least_change_taken_as_resolved": "0.95 eV"}}}, "known_limit": "Our DFT code often warns that a k-mesh, which is shifted off Γ, lacks the crystal's symmetry. For 107 bulk crystals with that warning, the HSE06 gaps were within 0.1 eV of VASP's. Its effect on the slabs is untested.", "warnings": ["Nothing tests how far the two crystals would react in time, or whether this interface could be grown. Other faces, endings or oxygen contents can give very different values."], "caution": "Some of these results are doubtful; see the notes after them.", "substrate": {"formula": "InAs", "space_group": "F-43m", "lattice_lengths_A": [6.088, 6.088, 6.088], "face": "(110)", "cells_in_the_ending": 1, "outer_planes_before_relaxing": "InAs, InAs at 2.2 Å", "on_the_relaxed_bare_face": "each element's outermost atom lies at a depth of 0.0 Å for As and 0.7 Å for In", "hse06_gap_eV": 0.29, "r2scan_rvv10_gap_without_spin_orbit_coupling_eV": 0.12, "spin_orbit_coupling_included": true, "bare_ionisation_energy_eV": 5.13, "bare_electron_affinity_eV": 4.84}, "film": {"formula": "Ca2Ta2O7", "space_group": "Fd-3m", "lattice_lengths_A": [10.412, 10.412, 10.412], "face": "(110)", "cells_in_the_ending": 1, "outer_planes_before_relaxing": "O₂, CaTa at 0.4 Å, O₂ at 0.8 Å, Ca₂Ta₂O₆ at 2.3 Å (the cut goes through a plane of O₄, and leaves it partly filled, with O₂)", "on_the_relaxed_bare_face": "each element's outermost atom lies at a depth of 0.0 Å for O, 0.5 Å for Ta and 0.5 Å for Ca", "note": "The lattice lengths are the unstrained crystal's, and the bare levels the strained film's.", "hse06_gap_eV": 3.71, "r2scan_rvv10_gap_without_spin_orbit_coupling_eV": 2.78, "spin_orbit_coupling_included": true, "bare_ionisation_energy_eV": 6.19, "bare_electron_affinity_eV": 2.48}, "fit": "1 cell of Ca₂Ta₂O₇(110) on 3 of InAs(110), with [1-10] along [1-1-2], in 78.6 Å² and 176 atoms; the film is strained by +1.3% and +1.3% in the plane and −0.6% along its normal", "values": {"valence_offset_eV": -2.35, "conduction_offset_eV": 1.07, "work_of_separation_J_per_m2": 0.38, "shortest_distance_across_A": 2.13, "interface_dipole_eV": -1.29, "alignment": "straddling (type I), with the lower conduction edge in InAs and the higher valence edge in InAs"}, "standard_errors": {}, "definitions": {"valence_offset_eV": "The film's valence edge less the substrate's.", "conduction_offset_eV": "The film's conduction edge less the substrate's.", "work_of_separation_J_per_m2": "The energy to part the interface into two relaxed slabs, with the film still strained.", "shortest_distance_across_A": "The shortest distance between an atom of the substrate and one of the film.", "interface_dipole_eV": "How far joining raises the film's levels against the substrate's, from where a common vacuum level puts them."}, "search": ["the learned potential PET-MAD, with D3's dispersion, relaxed 32 placings, and has a work of separation of 0.39 J/m² for this one", "InAs ends, before relaxing and in one cell of its face, in InAs, InAs at 2.2 Å", "Ca₂Ta₂O₇ ends, before relaxing and in one cell of its face, in O₂, CaTa at 0.4 Å, O₂ at 0.8 Å, Ca₂Ta₂O₆ at 2.3 Å (the cut goes through a plane of O₄, and leaves it partly filled, with O₂)"], "other_endings": [], "bonding": "shortest distance across 2.13 Å (O–In, the film's atom first); contacts within 1.17 times their covalent radii and 0.7 Å of both atoms' shortest: O–In 1.3 per nm² at 2.13 Å, Ca–As 1.3 per nm² at 3.01 Å", "structure": {"cell_A": [[4.305, 6.088, 0.0], [-8.609, 6.088, 0.0], [0.0, 0.0, 57.6]], "symbols": "In As In As In As In As In As In As In As In As In As In As In As In As In As In As In As In As In As In As In As In As In As In As In As In As In As In As In As In As In As In As In As In As In As O O Ca Ta O O Ca Ca Ta Ta O O O O O O O O O O Ca Ca Ta Ta O O O O Ca Ca Ta Ta O O O O O O O O O O Ca Ca Ta Ta O O O O Ca Ca Ta Ta O O O O O O O O O O Ca Ca Ta Ta O O O O Ca Ca Ta Ta O O O O O O O O O O Ca Ca Ta Ta O O O O Ca Ca Ta Ta O O O O O O O O Ca Ta O O", "substrate_atoms": 66, "positions_from_the_learned_potential_A": [[-4.3, 6.52, 7.83], [-2.15, 7.81, 7.1], [-2.14, 9.12, 9.41], [-4.3, 10.64, 9.54], [-4.3, 6.11, 11.69], [-2.15, 7.64, 11.63], [-2.15, 9.13, 13.8], [-4.3, 10.65, 13.8], [-4.3, 6.09, 15.96], [-2.15, 7.61, 15.96], [-2.15, 9.13, 18.11], [-4.3, 4.57, 18.11], [-4.3, 6.09, 20.26], [-2.15, 7.61, 20.26], [-2.15, 9.13, 22.41], [-4.3, 10.65, 22.41], [-4.31, 6.11, 24.54], [-2.17, 7.64, 24.58], [-2.16, 9.15, 26.78], [-4.31, 10.67, 26.71], [-4.42, 6.32, 28.6], [-2.17, 7.68, 28.96], [0.0, 0.43, 7.83], [-6.45, 7.81, 7.1], [-6.45, 9.12, 9.41], [0.01, 4.55, 9.54], [0.0, 0.02, 11.69], [-6.45, 7.64, 11.63], [-6.46, 9.13, 13.8], [0.0, 4.57, 13.8], [-4.3, 12.18, 15.96], [-6.46, 7.61, 15.96], [2.15, 3.04, 18.11], [-4.3, 10.65, 18.11], [0.0, 0.0, 20.26], [-6.46, 7.61, 20.26], [2.15, 3.04, 22.41], [0.0, 4.57, 22.41], [-0.0, 0.02, 24.54], [-6.45, 7.64, 24.58], [-6.44, 9.11, 26.8], [-0.0, 4.51, 26.63], [0.01, 0.48, 28.4], [-6.48, 7.88, 29.1], [0.0, 6.52, 7.83], [-2.15, 1.72, 7.1], [-2.14, 3.03, 9.41], [-4.3, 4.55, 9.54], [0.0, 6.11, 11.69], [-2.15, 1.55, 11.63], [-2.15, 3.04, 13.8], [-4.3, 4.57, 13.8], [-0.0, 6.09, 15.96], [2.15, 7.61, 15.96], [-2.15, 3.04, 18.11], [-0.0, 4.57, 18.11], [0.0, 6.09, 20.26], [2.15, 7.61, 20.26], [-2.15, 3.04, 22.41], [-4.3, 4.57, 22.41], [-0.01, 6.12, 24.52], [-2.16, 1.55, 24.59], [-2.19, 3.04, 26.81], [-4.32, 4.56, 26.67], [0.02, 6.47, 28.32], [-2.19, 1.71, 29.12], [-1.9, 9.93, 50.5], [-4.46, 6.29, 50.5], [-2.34, 7.52, 49.95], [-4.57, 4.53, 49.99], [-2.46, 4.72, 49.72], [0.26, 8.56, 49.72], [-5.59, 7.58, 48.33], [-3.48, 10.56, 48.33], [-1.45, 4.51, 48.14], [0.8, 7.68, 48.14], [-3.34, 8.23, 48.22], [-7.49, 6.59, 48.03], [-1.81, 2.57, 48.15], [-0.61, 6.29, 48.46], [-5.02, 4.85, 48.2], [2.76, 3.91, 48.24], [-2.61, 4.96, 46.76], [0.12, 4.04, 47.07], [1.76, 6.35, 47.07], [-0.02, 8.62, 46.77], [-0.18, 1.42, 46.51], [-2.48, 7.61, 46.28], [-4.63, 4.57, 46.32], [2.03, 4.43, 46.64], [-2.12, 10.13, 45.99], [-4.75, 10.98, 45.97], [-6.41, 8.63, 45.97], [-4.73, 6.43, 45.99], [0.83, 7.55, 44.58], [-1.31, 4.51, 44.58], [-3.47, 10.6, 44.58], [-5.62, 7.55, 44.58], [-1.33, 2.24, 44.58], [-1.31, 6.78, 44.58], [-3.97, 8.67, 44.58], [-7.27, 6.44, 44.59], [1.33, 4.93, 44.59], [-3.96, 4.09, 44.58], [-4.8, 11.0, 43.18], [-2.14, 10.19, 43.18], [-4.8, 6.43, 43.18], [-6.44, 8.67, 43.18], [-2.4, 7.56, 42.76], [-0.24, 1.46, 42.76], [1.91, 4.51, 42.75], [-4.55, 4.51, 42.76], [0.01, 4.1, 42.33], [-2.65, 4.91, 42.34], [0.01, 8.67, 42.33], [1.66, 6.43, 42.33], [-5.62, 7.55, 40.93], [-3.47, 10.6, 40.93], [-1.32, 4.51, 40.93], [0.83, 7.55, 40.92], [-3.48, 8.32, 40.93], [-7.76, 6.78, 40.93], [-1.82, 2.58, 40.92], [-0.82, 6.44, 40.93], [-5.13, 4.93, 40.93], [2.49, 4.09, 40.93], [-2.65, 4.91, 39.52], [0.01, 4.11, 39.52], [1.66, 6.43, 39.52], [0.01, 8.67, 39.52], [-0.24, 1.47, 39.1], [-2.39, 7.55, 39.1], [-4.55, 4.51, 39.1], [1.91, 4.51, 39.1], [-2.14, 10.19, 38.67], [-4.8, 11.0, 38.68], [-6.45, 8.67, 38.67], [-4.8, 6.43, 38.67], [0.91, 7.45, 37.37], [-1.18, 4.48, 37.33], [-3.52, 10.62, 37.3], [-5.65, 7.59, 37.33], [-1.29, 2.2, 37.24], [-1.25, 6.76, 37.3], [-3.95, 8.65, 37.29], [-7.24, 6.41, 37.3], [1.38, 4.88, 37.25], [-3.98, 4.08, 37.25], [-4.77, 10.97, 35.9], [-2.13, 10.15, 35.83], [-4.77, 6.44, 35.9], [-6.42, 8.61, 35.87], [-2.48, 7.6, 35.63], [-0.19, 1.4, 35.32], [2.02, 4.39, 35.22], [-4.65, 4.6, 35.5], [0.13, 4.02, 34.83], [-2.57, 4.97, 35.17], [-0.04, 8.63, 35.02], [1.78, 6.36, 34.85], [-5.63, 7.56, 33.76], [-3.47, 10.47, 33.55], [-1.46, 4.52, 33.78], [0.85, 7.63, 33.77], [-3.39, 8.05, 33.66], [-7.53, 6.53, 33.84], [-1.8, 2.58, 33.68], [-0.54, 6.25, 33.43], [-4.86, 5.01, 33.6], [-5.85, 9.98, 33.63], [-2.51, 4.83, 32.26], [0.27, 8.41, 32.08], [-2.17, 7.45, 31.98], [-4.58, 4.2, 31.86], [-2.04, 9.8, 31.77], [-4.43, 5.3, 30.42]], "relaxed_positions_A": [[-4.3, 6.52, 7.83], [-2.15, 7.81, 7.1], [-2.14, 9.12, 9.41], [-4.3, 10.64, 9.54], [-4.3, 6.11, 11.69], [-2.15, 7.64, 11.63], [-2.15, 9.13, 13.8], [-4.3, 10.65, 13.8], [-4.3, 6.09, 15.96], [-2.15, 7.61, 15.96], [-2.15, 9.13, 18.11], [-4.3, 4.57, 18.11], [-4.3, 6.09, 20.26], [-2.15, 7.61, 20.26], [-2.15, 9.13, 22.41], [-4.3, 10.65, 22.41], [-4.31, 6.1, 24.54], [-2.17, 7.64, 24.59], [-2.16, 9.16, 26.77], [-4.31, 10.68, 26.72], [-4.4, 6.37, 28.57], [-2.15, 7.72, 28.96], [0.0, 0.43, 7.83], [-6.45, 7.81, 7.1], [-6.45, 9.12, 9.41], [0.01, 4.55, 9.54], [0.0, 0.02, 11.69], [-6.45, 7.64, 11.63], [-6.46, 9.13, 13.8], [0.0, 4.57, 13.8], [-4.3, 12.18, 15.96], [-6.46, 7.61, 15.96], [2.15, 3.04, 18.11], [-4.3, 10.65, 18.11], [0.0, 0.0, 20.26], [-6.46, 7.61, 20.26], [2.15, 3.04, 22.41], [0.0, 4.57, 22.41], [0.0, 0.02, 24.54], [-6.45, 7.64, 24.6], [-6.45, 9.12, 26.81], [-0.01, 4.53, 26.63], [0.01, 0.48, 28.43], [-6.47, 7.89, 29.13], [0.0, 6.52, 7.83], [-2.15, 1.72, 7.1], [-2.14, 3.03, 9.41], [-4.3, 4.55, 9.54], [0.0, 6.11, 11.69], [-2.15, 1.55, 11.63], [-2.15, 3.04, 13.8], [-4.3, 4.57, 13.8], [0.0, 6.09, 15.96], [2.15, 7.61, 15.96], [-2.15, 3.04, 18.11], [0.0, 4.57, 18.11], [0.0, 6.09, 20.26], [2.15, 7.61, 20.26], [-2.15, 3.04, 22.41], [-4.3, 4.57, 22.41], [-0.01, 6.12, 24.52], [-2.15, 1.56, 24.6], [-2.19, 3.04, 26.82], [-4.32, 4.58, 26.68], [0.04, 6.47, 28.34], [-2.18, 1.72, 29.14], [-1.88, 9.91, 50.48], [-4.45, 6.27, 50.48], [-2.32, 7.5, 49.93], [-4.56, 4.51, 49.98], [-2.44, 4.7, 49.7], [0.27, 8.53, 49.7], [-5.58, 7.56, 48.32], [-3.47, 10.54, 48.32], [-1.44, 4.48, 48.12], [0.81, 7.66, 48.12], [-3.33, 8.2, 48.21], [-7.48, 6.57, 48.01], [-1.8, 2.55, 48.13], [-0.6, 6.27, 48.44], [-5.01, 4.83, 48.18], [2.77, 3.89, 48.22], [-2.6, 4.94, 46.75], [0.14, 4.02, 47.05], [1.77, 6.33, 47.05], [-0.01, 8.6, 46.75], [-0.17, 1.4, 46.49], [-2.47, 7.59, 46.26], [-4.62, 4.55, 46.31], [2.04, 4.41, 46.62], [-2.1, 10.11, 45.97], [-4.74, 10.96, 45.96], [-6.4, 8.61, 45.96], [-4.72, 6.41, 45.97], [0.85, 7.53, 44.57], [-1.3, 4.49, 44.57], [-3.46, 10.58, 44.57], [-5.61, 7.53, 44.57], [-1.31, 2.21, 44.57], [-1.29, 6.76, 44.57], [-3.96, 8.65, 44.57], [-7.26, 6.42, 44.57], [1.34, 4.91, 44.57], [-3.95, 4.07, 44.57], [-4.79, 10.98, 43.16], [-2.13, 10.17, 43.16], [-4.79, 6.41, 43.16], [-6.43, 8.65, 43.16], [-2.38, 7.53, 42.74], [-0.23, 1.44, 42.74], [1.92, 4.49, 42.74], [-4.53, 4.49, 42.74], [0.03, 4.08, 42.31], [-2.64, 4.89, 42.32], [0.02, 8.65, 42.31], [1.67, 6.41, 42.32], [-5.61, 7.53, 40.91], [-3.45, 10.58, 40.91], [-1.31, 4.49, 40.91], [0.85, 7.53, 40.91], [-3.47, 8.3, 40.91], [-7.75, 6.76, 40.91], [-1.81, 2.56, 40.91], [-0.8, 6.42, 40.91], [-5.12, 4.91, 40.91], [2.51, 4.07, 40.91], [-2.64, 4.89, 39.5], [0.03, 4.09, 39.5], [1.67, 6.41, 39.5], [0.03, 8.65, 39.5], [-0.23, 1.45, 39.08], [-2.38, 7.53, 39.08], [-4.54, 4.49, 39.08], [1.92, 4.49, 39.08], [-2.12, 10.17, 38.65], [-4.79, 10.98, 38.66], [-6.43, 8.65, 38.65], [-4.79, 6.41, 38.66], [0.92, 7.44, 37.34], [-1.16, 4.46, 37.3], [-3.5, 10.59, 37.27], [-5.64, 7.56, 37.3], [-1.29, 2.19, 37.24], [-1.25, 6.74, 37.29], [-3.94, 8.63, 37.27], [-7.23, 6.39, 37.29], [1.39, 4.86, 37.24], [-3.98, 4.07, 37.23], [-4.77, 10.95, 35.89], [-2.12, 10.14, 35.81], [-4.76, 6.42, 35.88], [-6.41, 8.6, 35.85], [-2.47, 7.57, 35.6], [-0.2, 1.38, 35.32], [2.03, 4.38, 35.2], [-4.63, 4.58, 35.47], [0.13, 4.0, 34.86], [-2.57, 4.94, 35.14], [-0.02, 8.62, 35.01], [1.78, 6.35, 34.85], [-5.64, 7.54, 33.72], [-3.49, 10.46, 33.52], [-1.45, 4.5, 33.76], [0.86, 7.62, 33.74], [-3.39, 8.05, 33.65], [-7.53, 6.51, 33.85], [-1.79, 2.55, 33.69], [-0.55, 6.24, 33.43], [-4.86, 5.01, 33.58], [-5.87, 9.98, 33.59], [-2.52, 4.79, 32.27], [0.27, 8.41, 32.08], [-2.18, 7.45, 31.96], [-4.59, 4.21, 31.84], [-2.04, 9.8, 31.77], [-4.44, 5.37, 30.46]], "largest_force_eV_per_A": 0.057}, "notes_on_the_results": {"warnings": ["r²SCAN all but closes InAs's gap, so its edges are less sure.", "Ca₂Ta₂O₇'s bare levels, and so the dipole, are those of its partly filled plane, and may be far from a real surface's. So may the line-up, where the crystals hardly bond.", "The joined cell has rearranged, moving an atom of O in Ca₂Ta₂O₇ by 1.4 Å, and another search could end elsewhere."]}, "run_times": ["structure search with the learned potential PET-MAD and D3 (176 atoms): 404 s on 16 vCPUs (AMD EPYC).", "r²SCAN+rVV10 potentials and edges of a bulk crystal in our DFT code, 2 runs (2 to 22 atoms): 4 to 8 s each on 16 vCPUs (AMD EPYC).", "HSE06 band edges of a bulk crystal in our DFT code (2 atoms): 6 s on 16 vCPUs (AMD EPYC).", "HSE06 band edges of a bulk crystal in our DFT code (22 atoms): 15 s on 60 vCPUs (Intel Xeon).", "r²SCAN+rVV10 relaxation of a slab in our DFT code, 3 runs (66 to 176 atoms): 78 to 839 s each on 16 vCPUs (AMD EPYC, Intel Xeon).", "r²SCAN+rVV10 single point of a slab in our DFT code, 3 runs (66 to 176 atoms): 49 to 456 s each on 16 vCPUs (AMD EPYC, Intel Xeon)."]}